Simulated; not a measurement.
{"series": "Ordered monolayers: R–SO₃H → RSO₃* + ½ H₂; bare Cu(111); 3.64 molecules per nm²", "what_changes": "the tail", "about": "These values are gathered from the members' own records, and the series may have further members that aren't given here. A pair of members is compared in the methods that have both. The methods disagree on it if two put it in opposite orders, each by more than any stated margin, and it's otherwise too close to tell if one is within that margin. Signs are counted likewise. A percentage is null where the mean size is within the margin. Agreement between methods doesn't show that they're right.", "quantities": [{"quantity": "the energy of the equation, per molecule, in eV", "methods_and_checks": ["Plane-wave PAW DFT in VASP 6.6.1, at 0 K with no vibrations. rev-vdW-DF2 relaxed the structures, and r²SCAN+rVV10, optB88-vdW and BEEF-vdW are single points on those. These calculations missed our marks against measured monolayers, as their changes of work function are off by 69 to 87%, mostly too negative, and their energies are unchecked. A second, harder search of 55 random layers found a packing over 0.1 eV lower for 3 of them, by up to 0.3 eV (16%). It moved their changes of work function, which depend strongly on the packing, by about 0.14 eV (12%) on average, and by up to 1.6 eV."], "members": [{"member": "R = butyl", "rev-vdW-DF2": -1.15, "r²SCAN+rVV10": -1.44, "optB88-vdW": -1.41, "BEEF-vdW": -0.82}, {"member": "R = phenyl", "rev-vdW-DF2": -1.12, "r²SCAN+rVV10": -1.43, "optB88-vdW": -1.39, "BEEF-vdW": -0.81}, {"member": "R = 1H,1H,2H,2H-perfluorodecyl", "rev-vdW-DF2": -1.7, "r²SCAN+rVV10": -2.22, "optB88-vdW": -2.35, "BEEF-vdW": -1.59}, {"member": "R = dodecyl", "rev-vdW-DF2": -1.82, "r²SCAN+rVV10": -2.18, "optB88-vdW": -2.36, "BEEF-vdW": -1.22}, {"member": "R = octadecyl", "rev-vdW-DF2": -2.33, "r²SCAN+rVV10": -2.69, "optB88-vdW": -3.1, "BEEF-vdW": -1.59}], "agreement": {"margin": 0.1, "all methods": {"on_each_member's_sign": {"agree": 5, "disagree": 0}, "on_each_pair's_order": {"agree": 7, "disagree": 1, "too_close_to_tell": 2}}, "r²SCAN+rVV10 against rev-vdW-DF2": {"on_each_member's_sign": {"agree": 5, "disagree": 0}, "on_each_pair's_order": {"agree": 8, "disagree": 0, "too_close_to_tell": 2}, "mean_difference": -0.368, "mean_absolute_difference_as_percent_of_the_mean_size": 22.7, "mean_absolute_difference_in_changes_between_members_as_percent_of_their_mean_size": 16.5}, "optB88-vdW against rev-vdW-DF2": {"on_each_member's_sign": {"agree": 5, "disagree": 0}, "on_each_pair's_order": {"agree": 8, "disagree": 0, "too_close_to_tell": 2}, "mean_difference": -0.498, "mean_absolute_difference_as_percent_of_the_mean_size": 30.7, "mean_absolute_difference_in_changes_between_members_as_percent_of_their_mean_size": 45.3}, "BEEF-vdW against rev-vdW-DF2": {"on_each_member's_sign": {"agree": 5, "disagree": 0}, "on_each_pair's_order": {"agree": 7, "disagree": 1, "too_close_to_tell": 2}, "mean_difference": 0.418, "mean_absolute_difference_as_percent_of_the_mean_size": 25.7, "mean_absolute_difference_in_changes_between_members_as_percent_of_their_mean_size": 50.2}}}, {"quantity": "the change of work function, in eV"}]}